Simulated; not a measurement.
{"property": "nucleation of a metal on a surface: a small cluster, flat against heaped", "metal": "Zn", "atoms": 3, "substrate": "bare β-Si₃N₄(0001)", "series": ["Zn clusters on bare β-Si₃N₄(0001), by the number of atoms", "Clusters of 3 atoms on bare β-Si₃N₄(0001), by the metal", "Clusters of 3 Zn atoms, by the substrate"], "slab": "The slab was cut from the bulk crystal, with five atomic planes. Its lowest layers are held at the bulk's places, and their cut bonds are capped with H. Its top was annealed with the learned potential PET-MAD-S 1.6, and r²SCAN+rVV10 then chose among several forms. Its cell has 123 atoms. This is the cleaved face, whose threefold Si and twofold N atoms have states in the gap. The crystal's own narrow channels run straight through the slab, to its held back. So a structure in which the slab's atoms have moved far can count some of that gain as binding.", "method": "Plane-wave PAW DFT, with a dipole correction, a 2×2 k-mesh and 0.03 eV of Gaussian smearing, from which the energies are extrapolated to none. r²SCAN+rVV10 (cutoff 510 eV) chose the structures. PBEsol (510 eV) and rev-vdW-DF2 (510 eV) relaxed those again wherever they give a value, with no wider search. All are on r²SCAN+rVV10's lattice. In the DFT code each final energy had a search for lower electronic states with collinear spins, which doesn't try every magnetic order. There is no spin–orbit, zero-point or thermal term, and no vibrations were calculated. The free atom is in each method's lowest state, which needn't be the real atom's.", "search": "The learned potentials PET-MAD-S v1.6.0 and PET-OMat-S v1.0.0 (with D3) and a third one relaxed 434 random, grown and altered starts, some of them as deep as the lone adatom, and any that split or came within 4.3 Å of its periodic image was dropped. r²SCAN+rVV10 at 450 eV on a 1×1 k-mesh shifted off Γ began to relax 19 of their low structures, and went on with 5, of which 2 had the full settings. A potential also chose some of the relaxations' steps, but every structure here ends on DFT's own forces (at most 0.06 eV/Å, or 0.08 in the other relaxed methods). PBEsol's values for the lone adatom are from another structure, which another search had chosen, and which is 0.11 eV lower in that method. rev-vdW-DF2's values for the lone adatom are from another structure, which another search had chosen, and which is 0.36 eV lower in that method. The lone adatom was relaxed from a structure that another search had found.", "definitions": "A cluster is heaped if an atom sits on top of others, or stands over 1.2 Å above one and clearly further from the slab, so an upright one counts. Any other is called flat, and can be tilted, puckered or even three-dimensional. Either may be a saddle. One under which a bond of the slab has parted counts apart, as reacted. Reactions, alloying and defects weren't searched for. But for their difference, the energies are of the lower of flat and heaped, and a positive binding is a gain.", "known_errors": "This method missed our own marks against measurements. In r²SCAN+rVV10, dimers' binding on metals had a median error of 47% (0.09 eV; always guessing the measured median gives 34%), too strong in 6 of 14, with the right sign in 10 of 11 changes over 0.1 eV. Lone atoms' binding, nearly all on metals, had a median error of 26% (0.53 eV; always guessing the measured median gives 15%), too strong in 21 of 26, with the right sign in 48 of 62 changes over 0.1 eV. Whether the flat cluster of six is the lower gave the observed wetting in 50 of 59 pairs, and wrongly said 'wets' in 9 and 'does not wet' in 0, while guessing that metals alone are wetted gets 50. No nitride, silica or passivated face was among these. A search of twice the effort from another seed, on 25 random pairs of this sort, ended over 0.1 eV lower for 8 of 129 structures and as much higher for 1 (by at most 1.2 eV, or 11% of that one's binding against free atoms). It found 6 forms that the first hadn't, and missed 3. With a denser mesh (and a metal one layer thicker) or a wider sheet, the binding per atom of 12 clusters of four against free atoms moved by at most 0.09 eV (2%). Heaped less flat moved by at most 0.11 eV (10% of its mean size), but for one case whose new search missed the lowest heap, by 2.0 eV.", "doubts": ["Some of these results are doubtful; see the notes after them."], "energies_eV": {"heaped less flat, for the whole cluster (positive if flat is lower)": {"r²SCAN+rVV10": 2.26, "PBEsol": 2.07, "rev-vdW-DF2": 1.98}, "binding per atom, against lone adatoms": {"r²SCAN+rVV10": 0.44, "PBEsol": 0.52, "rev-vdW-DF2": 0.38}, "binding of the last atom, against a lone adatom": {"r²SCAN+rVV10": 1.43, "PBEsol": 1.69, "rev-vdW-DF2": 1.53}, "energy per atom over the bulk metal": {"r²SCAN+rVV10": -0.64, "PBEsol": -0.61, "rev-vdW-DF2": -0.67}, "binding per atom, against free atoms": {"r²SCAN+rVV10": 2.33, "PBEsol": 2.19, "rev-vdW-DF2": 1.77}}, "agreement_on_the_sign": {"heaped less flat, for the whole cluster (positive if flat is lower)": "all 3 methods agree", "binding per atom, against lone adatoms": "all 3 methods agree"}, "structures_in_r²SCAN+rVV10": {"surface_cell_ang": [[13.16, 0.0], [-6.58, 11.4]], "flat": {"shape": "planar", "raised_atoms": 0, "distances_between_neighbours_ang": [2.6, 2.6, 2.6], "each_atom's_nearest_in_the_slab_ang": ["N 1.92", "N 1.92", "N 1.92"], "heights_over_the_clean_slab's_highest_atom_but_H_ang": [1.02, 1.02, 1.02], "largest_move_of_a_slab_atom_but_H_ang": 0.29, "bader_charge_e": 1.24, "atoms'_Hirshfeld_moments_muB": [0.0, 0.0, 0.0], "moment_of_the_cell_muB": 0.0, "highest_filled_and_lowest_empty_level_on_the_mesh_from_the_vacuum_eV": [-5.46, -4.09], "binding_within_the_cluster_lifted_off_and_frozen_eV": 0.45, "binding_of_that_frozen_cluster_to_the_slab_eV": 6.54, "distance_to_its_periodic_image_ang": 10.9, "atoms_from_its_middle_ang": ["Zn -0.85 1.24 0.00", "Zn 1.50 0.12 0.00", "Zn -0.65 -1.36 0.00"], "nearest_slab_atoms_ang": ["N 2.27 -1.05 -1.32", "N -0.23 2.49 -1.32", "N -2.04 -1.44 -1.32", "Si 1.19 -2.33 -1.27", "Si 1.42 2.19 -1.27", "Si -2.61 0.14 -1.27", "Si 2.73 -0.19 -2.71", "Si -1.53 -2.27 -2.71", "Si -1.20 2.46 -2.71", "N 1.99 1.40 -2.72", "N 0.21 -2.42 -2.72", "N -2.21 1.02 -2.72"]}, "heaped": {"shape": "planar", "raised_atoms": 1, "distances_between_neighbours_ang": [2.42, 2.71, 2.9], "each_atom's_nearest_in_the_slab_ang": ["N 2.27, Si 2.36", "N 2.00, N 2.05, N 2.11", "Si 2.40, N 2.71"], "heights_over_the_clean_slab's_highest_atom_but_H_ang": [1.5, -0.26, 2.08], "largest_move_of_a_slab_atom_but_H_ang": 0.48, "bader_charge_e": 1.5, "atoms'_Hirshfeld_moments_muB": [0.0, 0.0, 0.0], "moment_of_the_cell_muB": 0.0, "highest_filled_and_lowest_empty_level_on_the_mesh_from_the_vacuum_eV": [-4.77, -3.39], "binding_within_the_cluster_lifted_off_and_frozen_eV": 0.35, "binding_of_that_frozen_cluster_to_the_slab_eV": 4.37, "distance_to_its_periodic_image_ang": 10.8, "atoms_from_its_middle_ang": ["Zn 1.07 0.83 0.39", "Zn -0.93 0.34 -1.36", "Zn -0.14 -1.18 0.97"], "nearest_slab_atoms_ang": ["N -1.06 2.34 -1.42", "N -2.62 -0.82 -1.40", "N 0.99 -0.55 -1.41", "Si 0.66 2.48 -1.24", "Si 0.21 -2.11 -1.22", "Si -3.68 0.40 -1.64", "N -0.65 -2.16 -2.80", "N -3.20 1.43 -2.88", "N 1.20 1.80 -2.83", "Si -2.01 2.74 -2.76", "Si -2.35 -1.88 -2.76", "Si 1.77 0.17 -2.77"]}}, "lone_adatom": {"binding_against_the_free_atom_eV": {"r²SCAN+rVV10": 1.89, "PBEsol": 1.67, "rev-vdW-DF2": 1.4}, "in_r²SCAN+rVV10": {"each_atom's_nearest_in_the_slab_ang": ["N 2.01, N 2.02, N 2.08"], "heights_over_the_clean_slab's_highest_atom_but_H_ang": [-0.15], "largest_move_of_a_slab_atom_but_H_ang": 0.4, "bader_charge_e": 1.1, "atoms'_Hirshfeld_moments_muB": [-0.1], "moment_of_the_cell_muB": -2.0, "highest_filled_and_lowest_empty_level_on_the_mesh_from_the_vacuum_eV": [-5.23, -3.56]}}, "free_atom's_unpaired_electrons": {"r²SCAN+rVV10": 0.0, "PBEsol": 0.0, "rev-vdW-DF2": 0.0, "HSE06+D3(BJ)": 0.0}, "bulk_metal_cohesive_energy_eV": {"r²SCAN+rVV10": 1.69, "PBEsol": 1.58, "rev-vdW-DF2": 1.1}, "clean_slab_in_r²SCAN+rVV10": {"band_edges_from_the_vacuum_on_a_3x3_mesh_through_Gamma_eV": [-6.19, -3.34]}, "other_runs": "Those of the lone adatom, the clean slab and the other references are in this pair's record of two atoms, and each smaller cluster's in its own.", "notes_on_the_results": {"doubts": ["The lone adatom is only metastable. A separate search found one that stretches or opens a bond of the surface, and is more strongly bound by 0.45 eV in PBEsol (21% of its binding)."]}, "run_times": ["relaxations with a learned potential, and not DFT, 4 runs (126 atoms): 1 to 19 s each on one shared H100.", "search for a cluster's structures on the learned potential PET-MAD-S v1.6.0 (126 atoms): 725 s on 8 vCPUs (Intel Xeon).", "search for a cluster's structures on the learned potential PET-OMat-S v1.0.0 (126 atoms): 456 s on 8 vCPUs (AMD EPYC).", "r²SCAN+rVV10 points of a first look at a cluster, in the DFT code, 6 runs (126 atoms): 11 to 19 s each on one H100.", "r²SCAN+rVV10 points of a first look at a cluster (first steps chosen on PET-MAD-S v1.6.0, corrected to them), in the DFT code, 7 runs (126 atoms): 19 to 34 s each on one H100.", "r²SCAN+rVV10 points of a first look at a cluster (first steps chosen on PET-OMat-S v1.0.0, corrected to them), in the DFT code, 6 runs (126 atoms): 20 to 27 s each on one H100.", "r²SCAN+rVV10 points that relax a cluster (first steps chosen on PET-OMat-S v1.0.0, corrected to them), in the DFT code, 2 runs (126 atoms): 17 to 33 s each on one H100.", "r²SCAN+rVV10 points that relax a cluster, in the DFT code (126 atoms): 13 s on one H100.", "r²SCAN+rVV10 points that relax a cluster (first steps chosen on PET-MAD-S v1.6.0, corrected to them), in the DFT code, 2 runs (126 atoms): 27 to 55 s each on one H100.", "r²SCAN+rVV10 points that relax a cluster, with the search for lower states (first steps chosen on PET-OMat-S v1.0.0, corrected to them), in the DFT code (126 atoms): 50 s on one H100.", "r²SCAN+rVV10 points that relax a cluster, with the search for lower states (first steps chosen on PET-MAD-S v1.6.0, corrected to them), in the DFT code (126 atoms): 31 s on one H100.", "search for a cluster's structures at the lone adatom's depth, on the learned potential PET-MAD-S v1.6.0 (126 atoms): 283 s on 16 vCPUs (AMD EPYC).", "search for a cluster's structures at the lone adatom's depth, on the learned potential PET-OMat-S v1.0.0 (126 atoms): 190 s on 16 vCPUs (AMD EPYC).", "PBEsol points that relax a cluster, with the search for lower states (first steps chosen on PET-OMat-S v1.0.0, corrected to them), in the DFT code (126 atoms): 19 s on one H100.", "rev-vdW-DF2 points that relax a cluster, with the search for lower states (first steps chosen on PET-OMat-S v1.0.0, corrected to them), in the DFT code (126 atoms): 25 s on one H100.", "r²SCAN+rVV10 single points of a cluster lifted off its slab, with the search for lower states, in the DFT code, 2 runs (3 atoms): 10 to 11 s each on one H100.", "PBEsol points that relax a cluster, with the search for lower states (first steps chosen on PET-MAD-S v1.6.0, corrected to them), in the DFT code (126 atoms): 30 s on one H100.", "rev-vdW-DF2 points that relax a cluster, with the search for lower states (first steps chosen on PET-MAD-S v1.6.0, corrected to them), in the DFT code (126 atoms): 50 s on one H100."]}